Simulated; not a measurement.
{"material": "amorphous Al₅₅Y₄₀Si₅ oxide", "family": "silicate, aluminate and oxynitride glasses", "design": {"Al": 55, "Mg": 0, "Sr": 0, "La": 0, "Y": 40, "Sc": 0, "Ta": 0, "Ti": 0, "nitrogen": 0}, "nominal_atomic_percent": {"Al": 21.78, "Y": 15.84, "Si": 1.98, "O": 60.4}, "method": "One small cell of this glass, which a learned potential quenched from the melt. r²SCAN in the DFT code relaxed the atoms without spin, in a cell whose volume the potential had set, and HSE06 was run on the result. A gap lies between a cell's highest filled and lowest empty levels at Γ, so tail and defect states count. The formation energy is from the elements' crystals and O₂ and N₂ molecules, with no correction. The quench is many orders of magnitude faster than any real melt's, and the glass has no hydrogen or pores, so a deposited film may be denser or lighter. This composition may crystallise or unmix when it is really melted.", "check_against_measurements": "None of these values has been checked against measurements.", "atoms_in_the_cell": {"Al": 17, "O": 49, "Si": 2, "Y": 13}, "shows_crystalline_order": false, "formation_energy_ev_per_atom": -3.404, "r2scan_gap_ev": 4.346, "hse06_gap_ev": 5.409, "relaxation": {"converged": true, "steps": 6, "energy_change_ev": -0.061, "largest_force_left_ev_per_angstrom": 0.03}, "structure_from_the_learned_potential": {"cubic_cell_side_angstrom": 10.127, "positions_angstrom": {"Al": [[0.878, 2.148, 9.056], [1.685, 4.98, 0.475], [8.823, 2.312, 7.288], [8.521, 3.227, 4.659], [3.223, 3.002, 5.457], [1.482, 0.012, 1.243], [5.999, 8.93, 3.947], [5.522, 2.99, 3.555], [4.16, 6.229, 9.281], [1.5, 7.747, 9.844], [6.212, 1.233, 8.992], [3.505, 2.979, 8.675], [4.457, 1.293, 1.149], [6.839, 0.577, 1.766], [7.08, 6.039, 0.094], [9.926, 9.453, 7.724], [8.8, 8.816, 0.352]], "O": [[0.392, 8.665, 0.791], [7.363, 5.701, 8.491], [8.373, 6.814, 6.243], [9.523, 3.294, 8.824], [2.65, 4.433, 2.147], [5.655, 10.053, 7.943], [0.841, 6.587, 6.084], [1.0, 0.089, 2.993], [1.827, 2.213, 4.791], [0.594, 6.152, 9.6], [5.396, 9.905, 1.065], [4.119, 2.98, 6.956], [6.998, 2.269, 7.728], [3.336, 6.746, 3.449], [2.403, 1.513, 8.365], [8.355, 9.805, 1.732], [0.292, 4.354, 1.462], [5.494, 6.101, 6.141], [4.44, 1.987, 4.559], [6.417, 8.928, 5.636], [7.346, 1.378, 0.164], [4.358, 9.222, 3.508], [2.896, 1.251, 1.878], [6.312, 7.473, 3.058], [9.774, 9.043, 5.99], [9.489, 7.629, 3.894], [4.67, 1.936, 9.624], [2.83, 6.47, 0.327], [6.673, 3.327, 4.865], [8.187, 7.236, 0.683], [2.031, 3.659, 9.473], [7.586, 4.757, 1.135], [9.956, 1.07, 7.909], [3.976, 7.391, 7.984], [5.752, 2.139, 2.075], [6.843, 0.334, 3.622], [3.023, 9.145, 6.036], [8.442, 1.488, 5.624], [5.515, 6.825, 0.093], [2.761, 9.11, 0.35], [8.518, 8.898, 8.688], [5.042, 4.663, 3.252], [1.25, 8.639, 8.312], [0.584, 1.48, 0.587], [4.476, 4.584, 8.851], [9.163, 2.324, 3.175], [3.025, 4.664, 4.873], [9.006, 3.827, 6.332], [8.58, 4.871, 3.846]], "Si": [[3.469, 5.149, 3.347], [9.702, 7.456, 5.5]], "Y": [[5.991, 4.32, 7.293], [9.129, 0.028, 3.898], [9.263, 6.095, 2.201], [6.615, 7.873, 7.494], [1.235, 2.63, 2.667], [6.271, 1.045, 5.859], [8.682, 2.96, 0.853], [4.36, 7.965, 1.69], [6.762, 5.886, 4.394], [2.783, 0.233, 4.286], [9.558, 5.418, 7.783], [3.157, 6.988, 5.881], [3.308, 9.659, 8.159]]}}, "structure_relaxed_by_dft": {"cubic_cell_side_angstrom": 10.127, "positions_angstrom": {"Al": [[0.881, 2.141, 9.05], [1.658, 4.978, 0.453], [8.817, 2.315, 7.298], [8.523, 3.238, 4.652], [3.228, 3.009, 5.452], [1.473, 10.124, 1.241], [6.002, 8.934, 3.935], [5.521, 2.987, 3.547], [4.159, 6.215, 9.295], [1.49, 7.734, 9.835], [6.219, 1.221, 8.997], [3.505, 2.965, 8.675], [4.462, 1.293, 1.147], [6.848, 0.572, 1.76], [7.07, 6.039, 0.113], [9.933, 9.455, 7.727], [8.805, 8.809, 0.365]], "O": [[0.392, 8.63, 0.8], [7.332, 5.722, 8.496], [8.348, 6.822, 6.224], [9.532, 3.3, 8.823], [2.657, 4.427, 2.19], [5.665, 10.04, 7.94], [0.813, 6.599, 6.104], [1.008, 0.084, 2.995], [1.827, 2.229, 4.783], [0.575, 6.145, 9.586], [5.409, 9.906, 1.037], [4.119, 2.98, 6.954], [6.994, 2.26, 7.73], [3.352, 6.755, 3.457], [2.394, 1.515, 8.327], [8.365, 9.804, 1.741], [0.294, 4.365, 1.466], [5.504, 6.105, 6.154], [4.436, 1.991, 4.55], [6.397, 8.924, 5.625], [7.356, 1.377, 0.161], [4.371, 9.255, 3.474], [2.902, 1.247, 1.879], [6.315, 7.478, 3.051], [9.765, 9.049, 5.995], [9.482, 7.643, 3.899], [4.665, 1.912, 9.611], [2.815, 6.454, 0.318], [6.678, 3.328, 4.851], [8.158, 7.246, 0.706], [2.039, 3.641, 9.486], [7.611, 4.761, 1.14], [9.949, 1.07, 7.909], [3.984, 7.384, 7.997], [5.76, 2.125, 2.074], [6.85, 0.329, 3.616], [3.04, 9.14, 6.038], [8.442, 1.495, 5.624], [5.499, 6.811, 0.118], [2.757, 9.1, 0.349], [8.532, 8.879, 8.693], [5.052, 4.672, 3.252], [1.261, 8.654, 8.318], [0.586, 1.47, 0.579], [4.477, 4.577, 8.845], [9.17, 2.323, 3.168], [3.062, 4.684, 4.905], [8.95, 3.839, 6.346], [8.605, 4.883, 3.855]], "Si": [[3.482, 5.156, 3.373], [9.687, 7.469, 5.498]], "Y": [[5.995, 4.309, 7.284], [9.133, 0.026, 3.893], [9.272, 6.103, 2.199], [6.6, 7.871, 7.478], [1.248, 2.634, 2.652], [6.282, 1.047, 5.86], [8.702, 2.957, 0.839], [4.362, 7.977, 1.692], [6.763, 5.884, 4.382], [2.787, 0.248, 4.278], [9.52, 5.444, 7.781], [3.146, 6.988, 5.911], [3.311, 9.656, 8.173]]}}, "run_times": ["a learned potential's quench at 7 K/ps in LAMMPS, 4 melts to a run, 4 runs (399 atoms): 2,610 to 3,578 s each on 4 vCPUs (AMD EPYC).", "a learned potential's quench of 6 small cells in LAMMPS (81 atoms): 342 s on 4 vCPUs (AMD EPYC).", "r²SCAN relaxation, 6 runs (78 to 81 atoms): 29 to 83 s each on 16 vCPUs (Intel Xeon).", "r²SCAN single point, 6 runs (78 to 81 atoms): 7 to 22 s each on 16 vCPUs (Intel Xeon).", "HSE06 single point, 6 runs (78 to 81 atoms): 17 to 30 s each on 16 vCPUs (Intel Xeon)."]}